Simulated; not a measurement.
{"series": "Thermal ALD from Ni(CH2CHCH2)Cp and Si2H6", "what_changes": "the film or its face", "about": "These values are gathered from the members' own records, and the series may have further members that aren't given here. A pair of members is compared in the methods that have both. The methods disagree on it if two put it in opposite orders, each by more than any stated margin, and it's otherwise too close to tell if one is within that margin. Signs are counted likewise. A percentage is null where the mean size is within the margin. Agreement between methods doesn't show that they're right.", "quantities": [{"quantity": "the lowest temperature at which the film grows, limited or not, in K", "methods_and_checks": ["Our own mean-field simulations of thermal ALD on one face of the film, every 25 °C from 50 to 650 °C, with rate constants from plane-wave DFT: rev-vdW-DF2's structures and vibrations, and each functional's single points. Doses are 10 Pa of the precursor for 2 s and 100 Pa of each co-reactant for 10 s. optB88-vdW is close kin to rev-vdW-DF2, and RPBE has no dispersion, which can give a molecule a false barrier to landing. The model has only the film's own surface and buries free carbon only where a quantity says so, so it can miss the decomposition that ends a real window. It assumes that by-products never return, so that an uphill cycle can run, that a dose of Si or B limits itself, and that just one layer of a compound film can react in a cycle, and mixes freely. It also assumes that H and a co-reactant's own species don't crowd the precursor's, though in DFT's layers they do. Many windows rest on that, so a note gives rev-vdW-DF2's value with shared crowding where it differs. Each cycle has its own list of steps, whose choice can change a carbon-bearing precursor's growth hundreds of times, and decide whether there is any. A full layer can jam, since a step's products need their whole size in it, which can give a false lack of growth. Growth can be very sensitive to those sizes: making one residue 7% smaller cut one cycle's a hundredfold, and giving fragments that differ only in H their own sizes, in place of one, moved some onsets by over 200 K, in several functionals alike. Growth counts as the film's where it's near its composition, the precursor doesn't go on depositing with its residues, and no one foreign solid stays favoured, with over one atom a nm² of its foreign elements on the face, through all the doses (in unlimited growth, the precursor's) of the last cycle, or of most of the last ones where they swing. One usually is after some dose, so a real film may be impure. Growth doesn't count as self-limited where a longer dose of the precursor, or of a co-reactant with Al or Zn, was found to raise the deposit steeply, to several layers. All four functionals put every checked deposition from a halide, a carbonyl or RuO4 too far uphill, by about half of its enthalpy's mean size, so a lack of growth, or etching, may be false even where they agree. This model missed our pass mark against published processes (70% of each outcome right, and temperatures within 50 K, better than guessing their median and 75% in order). So did an earlier version, whose cases guided its changes. It ran at its own doses, on flat faces, and is fitted to no case, but wasn't built blind to any. Growth counted, self-limited or not, at any temperature that the paper tried, unless one foreign solid stayed favoured. The figures are rev-vdW-DF2's. Its new cases are too few for a pass. Of 6 processes that grew the metal, it grew it in 3, but all of those are just old cases with one more dose. In 6 that grew an oxide or a nitride, it grew no metal, but nothing else either. For 7 precursors, its temperatures of decomposition were a mean 219 K from the published ones (42% of the absolute temperature; +162 K with its sign), or 120 K (23%; +40 K) if their carbon can become graphite, against 85 K for guessing their median. Many of the published ones are only upper bounds, and one is disputed. On the old cases, which are no test of the changes, it grew the metal in 19 of the 24 that did (RPBE in 4, and rev-vdW-DF2 in 2 if every adsorbate crowds every other), and wrongly in 3 of the 11 that didn't. It was off by 78 K (16%; +58 K) in 18 lowest reported temperatures of growth, against 47 K for guessing, and by 267 K (50%; +255 K) in 8 of decomposition, or 126 K (24%; +37 K) with graphite, against 86 K. Temperatures outside 50 to 650 °C count as those ends, and without graphite 9 of the 15 precursors didn't decompose below 650 °C. Most of the processes that grew the metal burn the ligands of Ru, Rh or Ir, and none confirms the model's growth from a chloride, or of a silicide or an aluminide. The model also missed our pass mark on published processes for Co, Cu, Ni, Pt, W and four nitrides, with no silicide or aluminide among them. They were listed beforehand, but the model was then changed after runs on closely related cycles, and a few weren't calculated. In rev-vdW-DF2 it grew the metal in 13 of 15 that did (7 if every adsorbate crowds every other, and 4 in RPBE), though two of those were only a Cu precursor's own decomposition. The count stayed at 13 until more of nitrogen's steps were added, which made it 14, but that came after these results had been seen, so the gain is no test. It grew the metal in just 2 of 12 more that had been set aside as poorer tests. It grew a conducting nitride in 2 of 10 that did, and only from 450 °C. Of 28 that gave an oxide, another nitride or nothing, it wrongly grew the conductor in 11 (4 with that crowding), and nothing in 14. With O₂ or O₃ as the only co-reactant, all 12 processes of Co, Cu, Ni and W really gave oxides, but it gave the metal in 7. It was off by a mean 122 K (23% of the absolute temperature; +89 K with its sign) in 11 lowest reported temperatures of growth, most of all on the nitrides, against 79 K for guessing their median. In 11 temperatures of decomposition, many only bounds and none on Cu or Ni, it was off by 264 K (51%; +264 K), or 135 K (26%; +84 K) with graphite, against 66 K. Those figures count as 650 °C the 2 that didn't grow below that, and the 7 that didn't decompose (1 with graphite)."], "members": [{"member": "NiSi(010)", "note": "None up to 923 K in rev-vdW-DF2 and r²SCAN+rVV10. Perhaps lower in optB88-vdW and RPBE. At 50 °C in optB88-vdW; 50 °C in RPBE the deposit's ratio of Si to Ni is over an eighth off 1, so some or all of it is another silicide or the metal, though it counts as NiSi. Any metal from the precursor by itself grows at this compound face's rates, though it would soon cover the face, so such growth may be false. As the precursor lands, a ligand already lets go of much of its hold on the metal, so its binding includes that, and its first barriers aren't those of the whole molecule. Whether a search finds such a form is partly chance, and can make similar precursors' binding differ by over 2 eV. The precursor's carbon has no sink in the model's main runs, so any that stays shuts the face, and limits the growth by assumption. A lack of deposition by the precursor alone, or a window's upper end, is therefore no sign that it's stable. In the other limit, if its carbon can also become graphite with no barrier, which may be too easy, the precursor alone first goes on depositing at 175 °C in rev-vdW-DF2. Only bare C atoms and chains become graphite, so any other fragments can jam the face, and delay that by over 100 K. Growth counts as self-limited at 450 to 475 °C in RPBE, though it's unlimited at a lower temperature. Only thresholds tell the two apart, so it may still rise in step with the dose. At 75 °C in rev-vdW-DF2; 125 °C in r²SCAN+rVV10; 75 °C in optB88-vdW the cycles don't settle, but swing, and their mean is given. Such swings need the model's uniform layer, and may not be real. Near or below the simulated amounts of Ni*, DFT's layers rebuild the face or react, so their saturation is unsure, and a real face may go on reacting.", "optB88-vdW": 323.0, "RPBE": 323.0}, {"member": "NiSi(111)", "note": "None up to 923 K in rev-vdW-DF2, r²SCAN+rVV10, optB88-vdW and RPBE. The precursor's carbon has no sink in the model's main runs, so any that stays shuts the face, and limits the growth by assumption. A lack of deposition by the precursor alone, or a window's upper end, is therefore no sign that it's stable. In the other limit, if its carbon can also become graphite with no barrier, which may be too easy, the precursor alone still stops up to 650 °C in rev-vdW-DF2. Other residues, or fragments that don't reach bare C, can still shut the face, so that is no sign of stability either."}, {"member": "NiSi₂(111)", "note": "None up to 923 K in RPBE. With shared crowding, 473 K. At 275 °C rev-vdW-DF2 favours solid C after Ni(CH2CHCH2)Cp, by 1.10 eV an atom. The model keeps such atoms on top, for another dose to remove, so a real film may be less pure, or that solid. Any metal from the precursor by itself grows at this compound face's rates, though it would soon cover the face, so such growth may be false. The precursor's carbon has no sink in the model's main runs, so any that stays shuts the face, and limits the growth by assumption. A lack of deposition by the precursor alone, or a window's upper end, is therefore no sign that it's stable. In the other limit, if its carbon can also become graphite with no barrier, which may be too easy, the precursor alone first goes on depositing at 550 °C in rev-vdW-DF2. Only bare C atoms and chains become graphite, so any other fragments can jam the face, and delay that by over 100 K. In rev-vdW-DF2 at 75 to 125 °C a dose converts or removes nearly all of the main solid in the one layer within reach, so with a deeper reach it might go on.", "rev-vdW-DF2": 423.0, "r²SCAN+rVV10": 473.0, "optB88-vdW": 448.0}, {"member": "δ-Ni₂Si(100)", "note": "None up to 923 K in rev-vdW-DF2, r²SCAN+rVV10, optB88-vdW and RPBE. Any metal from the precursor by itself grows at this compound face's rates, though it would soon cover the face, so such growth may be false. As the precursor lands, a ligand already lets go of much of its hold on the metal, so its binding includes that, and its first barriers aren't those of the whole molecule. Whether a search finds such a form is partly chance, and can make similar precursors' binding differ by over 2 eV. The precursor's carbon has no sink in the model's main runs, so any that stays shuts the face, and limits the growth by assumption. A lack of deposition by the precursor alone, or a window's upper end, is therefore no sign that it's stable. In the other limit, if its carbon can also become graphite with no barrier, which may be too easy, the precursor alone first goes on depositing at 475 °C in rev-vdW-DF2. Only bare C atoms and chains become graphite, so any other fragments can jam the face, and delay that by over 100 K. Near or below the simulated amounts of Si*, DFT's layers rebuild the face or react, so their saturation is unsure, and a real face may go on reacting."}]}, {"quantity": "the lowest temperature at which the precursor by itself goes on depositing its metal, or a carbide, nitride, oxide or phosphide of it, in K", "methods_and_checks": ["Our own mean-field simulations of thermal ALD on one face of the film, every 25 °C from 50 to 650 °C, with rate constants from plane-wave DFT: rev-vdW-DF2's structures and vibrations, and each functional's single points. Doses are 10 Pa of the precursor for 2 s and 100 Pa of each co-reactant for 10 s. optB88-vdW is close kin to rev-vdW-DF2, and RPBE has no dispersion, which can give a molecule a false barrier to landing. The model has only the film's own surface and buries free carbon only where a quantity says so, so it can miss the decomposition that ends a real window. It assumes that by-products never return, so that an uphill cycle can run, that a dose of Si or B limits itself, and that just one layer of a compound film can react in a cycle, and mixes freely. It also assumes that H and a co-reactant's own species don't crowd the precursor's, though in DFT's layers they do. Many windows rest on that, so a note gives rev-vdW-DF2's value with shared crowding where it differs. Each cycle has its own list of steps, whose choice can change a carbon-bearing precursor's growth hundreds of times, and decide whether there is any. A full layer can jam, since a step's products need their whole size in it, which can give a false lack of growth. Growth can be very sensitive to those sizes: making one residue 7% smaller cut one cycle's a hundredfold, and giving fragments that differ only in H their own sizes, in place of one, moved some onsets by over 200 K, in several functionals alike. Growth counts as the film's where it's near its composition, the precursor doesn't go on depositing with its residues, and no one foreign solid stays favoured, with over one atom a nm² of its foreign elements on the face, through all the doses (in unlimited growth, the precursor's) of the last cycle, or of most of the last ones where they swing. One usually is after some dose, so a real film may be impure. Growth doesn't count as self-limited where a longer dose of the precursor, or of a co-reactant with Al or Zn, was found to raise the deposit steeply, to several layers. All four functionals put every checked deposition from a halide, a carbonyl or RuO4 too far uphill, by about half of its enthalpy's mean size, so a lack of growth, or etching, may be false even where they agree. This model missed our pass mark against published processes (70% of each outcome right, and temperatures within 50 K, better than guessing their median and 75% in order). So did an earlier version, whose cases guided its changes. It ran at its own doses, on flat faces, and is fitted to no case, but wasn't built blind to any. Growth counted, self-limited or not, at any temperature that the paper tried, unless one foreign solid stayed favoured. The figures are rev-vdW-DF2's. Its new cases are too few for a pass. Of 6 processes that grew the metal, it grew it in 3, but all of those are just old cases with one more dose. In 6 that grew an oxide or a nitride, it grew no metal, but nothing else either. For 7 precursors, its temperatures of decomposition were a mean 219 K from the published ones (42% of the absolute temperature; +162 K with its sign), or 120 K (23%; +40 K) if their carbon can become graphite, against 85 K for guessing their median. Many of the published ones are only upper bounds, and one is disputed. On the old cases, which are no test of the changes, it grew the metal in 19 of the 24 that did (RPBE in 4, and rev-vdW-DF2 in 2 if every adsorbate crowds every other), and wrongly in 3 of the 11 that didn't. It was off by 78 K (16%; +58 K) in 18 lowest reported temperatures of growth, against 47 K for guessing, and by 267 K (50%; +255 K) in 8 of decomposition, or 126 K (24%; +37 K) with graphite, against 86 K. Temperatures outside 50 to 650 °C count as those ends, and without graphite 9 of the 15 precursors didn't decompose below 650 °C. Most of the processes that grew the metal burn the ligands of Ru, Rh or Ir, and none confirms the model's growth from a chloride, or of a silicide or an aluminide. The model also missed our pass mark on published processes for Co, Cu, Ni, Pt, W and four nitrides, with no silicide or aluminide among them. They were listed beforehand, but the model was then changed after runs on closely related cycles, and a few weren't calculated. In rev-vdW-DF2 it grew the metal in 13 of 15 that did (7 if every adsorbate crowds every other, and 4 in RPBE), though two of those were only a Cu precursor's own decomposition. The count stayed at 13 until more of nitrogen's steps were added, which made it 14, but that came after these results had been seen, so the gain is no test. It grew the metal in just 2 of 12 more that had been set aside as poorer tests. It grew a conducting nitride in 2 of 10 that did, and only from 450 °C. Of 28 that gave an oxide, another nitride or nothing, it wrongly grew the conductor in 11 (4 with that crowding), and nothing in 14. With O₂ or O₃ as the only co-reactant, all 12 processes of Co, Cu, Ni and W really gave oxides, but it gave the metal in 7. It was off by a mean 122 K (23% of the absolute temperature; +89 K with its sign) in 11 lowest reported temperatures of growth, most of all on the nitrides, against 79 K for guessing their median. In 11 temperatures of decomposition, many only bounds and none on Cu or Ni, it was off by 264 K (51%; +264 K), or 135 K (26%; +84 K) with graphite, against 66 K. Those figures count as 650 °C the 2 that didn't grow below that, and the 7 that didn't decompose (1 with graphite)."], "members": [{"member": "NiSi(010)", "note": "With shared crowding, 598 K. Any metal from the precursor by itself grows at this compound face's rates, though it would soon cover the face, so such growth may be false. As the precursor lands, a ligand already lets go of much of its hold on the metal, so its binding includes that, and its first barriers aren't those of the whole molecule. Whether a search finds such a form is partly chance, and can make similar precursors' binding differ by over 2 eV. The precursor's carbon has no sink in the model's main runs, so any that stays shuts the face, and limits the growth by assumption. A lack of deposition by the precursor alone, or a window's upper end, is therefore no sign that it's stable. In the other limit, if its carbon can also become graphite with no barrier, which may be too easy, the precursor alone first goes on depositing at 175 °C in rev-vdW-DF2. Only bare C atoms and chains become graphite, so any other fragments can jam the face, and delay that by over 100 K. Near or below the simulated amounts of Ni*, DFT's layers rebuild the face or react, so their saturation is unsure, and a real face may go on reacting.", "rev-vdW-DF2": 798.0, "r²SCAN+rVV10": 873.0, "optB88-vdW": 773.0, "RPBE": 548.0}, {"member": "NiSi(111)", "note": "No temperature can be given in rev-vdW-DF2, r²SCAN+rVV10, optB88-vdW and RPBE. The precursor's carbon has no sink in the model's main runs, so any that stays shuts the face, and limits the growth by assumption. A lack of deposition by the precursor alone, or a window's upper end, is therefore no sign that it's stable. In the other limit, if its carbon can also become graphite with no barrier, which may be too easy, the precursor alone still stops up to 650 °C in rev-vdW-DF2. Other residues, or fragments that don't reach bare C, can still shut the face, so that is no sign of stability either."}, {"member": "NiSi₂(111)", "note": "No temperature can be given in RPBE. With shared crowding, 823 K. Any metal from the precursor by itself grows at this compound face's rates, though it would soon cover the face, so such growth may be false. The precursor's carbon has no sink in the model's main runs, so any that stays shuts the face, and limits the growth by assumption. A lack of deposition by the precursor alone, or a window's upper end, is therefore no sign that it's stable. In the other limit, if its carbon can also become graphite with no barrier, which may be too easy, the precursor alone first goes on depositing at 550 °C in rev-vdW-DF2. Only bare C atoms and chains become graphite, so any other fragments can jam the face, and delay that by over 100 K.", "rev-vdW-DF2": 873.0, "r²SCAN+rVV10": 898.0, "optB88-vdW": 873.0}, {"member": "δ-Ni₂Si(100)", "note": "No temperature can be given in rev-vdW-DF2, optB88-vdW and RPBE. With shared crowding, 673 K. Any metal from the precursor by itself grows at this compound face's rates, though it would soon cover the face, so such growth may be false. As the precursor lands, a ligand already lets go of much of its hold on the metal, so its binding includes that, and its first barriers aren't those of the whole molecule. Whether a search finds such a form is partly chance, and can make similar precursors' binding differ by over 2 eV. The precursor's carbon has no sink in the model's main runs, so any that stays shuts the face, and limits the growth by assumption. A lack of deposition by the precursor alone, or a window's upper end, is therefore no sign that it's stable. In the other limit, if its carbon can also become graphite with no barrier, which may be too easy, the precursor alone first goes on depositing at 475 °C in rev-vdW-DF2. Only bare C atoms and chains become graphite, so any other fragments can jam the face, and delay that by over 100 K.", "r²SCAN+rVV10": 873.0}], "agreement": {"margin": 25.0, "all methods but RPBE": {"on_each_member's_sign": {"agree": 2, "disagree": 0}, "on_each_pair's_order": {"agree": 0, "disagree": 0, "too_close_to_tell": 1}}, "all methods": {"on_each_member's_sign": {"agree": 2, "disagree": 0}, "on_each_pair's_order": {"agree": 0, "disagree": 0, "too_close_to_tell": 1}}, "rev-vdW-DF2 against r²SCAN+rVV10": {"on_each_member's_sign": {"agree": 2, "disagree": 0}, "on_each_pair's_order": {"agree": 0, "disagree": 0, "too_close_to_tell": 1}, "mean_difference": -50.0, "mean_absolute_difference_as_percent_of_the_mean_size": 5.6, "mean_absolute_difference_in_changes_between_members_as_percent_of_their_mean_size": null}, "optB88-vdW against r²SCAN+rVV10": {"on_each_member's_sign": {"agree": 2, "disagree": 0}, "on_each_pair's_order": {"agree": 0, "disagree": 0, "too_close_to_tell": 1}, "mean_difference": -62.5, "mean_absolute_difference_as_percent_of_the_mean_size": 7.1, "mean_absolute_difference_in_changes_between_members_as_percent_of_their_mean_size": null}}}, {"quantity": "the lowest temperature at which one dose of the precursor by itself leaves a C atom a nm² in broken ligands, in K", "methods_and_checks": ["Our own mean-field simulations of thermal ALD on one face of the film, every 25 °C from 50 to 650 °C, with rate constants from plane-wave DFT: rev-vdW-DF2's structures and vibrations, and each functional's single points. Doses are 10 Pa of the precursor for 2 s and 100 Pa of each co-reactant for 10 s. optB88-vdW is close kin to rev-vdW-DF2, and RPBE has no dispersion, which can give a molecule a false barrier to landing. The model has only the film's own surface and buries free carbon only where a quantity says so, so it can miss the decomposition that ends a real window. It assumes that by-products never return, so that an uphill cycle can run, that a dose of Si or B limits itself, and that just one layer of a compound film can react in a cycle, and mixes freely. It also assumes that H and a co-reactant's own species don't crowd the precursor's, though in DFT's layers they do. Many windows rest on that, so a note gives rev-vdW-DF2's value with shared crowding where it differs. Each cycle has its own list of steps, whose choice can change a carbon-bearing precursor's growth hundreds of times, and decide whether there is any. A full layer can jam, since a step's products need their whole size in it, which can give a false lack of growth. Growth can be very sensitive to those sizes: making one residue 7% smaller cut one cycle's a hundredfold, and giving fragments that differ only in H their own sizes, in place of one, moved some onsets by over 200 K, in several functionals alike. Growth counts as the film's where it's near its composition, the precursor doesn't go on depositing with its residues, and no one foreign solid stays favoured, with over one atom a nm² of its foreign elements on the face, through all the doses (in unlimited growth, the precursor's) of the last cycle, or of most of the last ones where they swing. One usually is after some dose, so a real film may be impure. Growth doesn't count as self-limited where a longer dose of the precursor, or of a co-reactant with Al or Zn, was found to raise the deposit steeply, to several layers. All four functionals put every checked deposition from a halide, a carbonyl or RuO4 too far uphill, by about half of its enthalpy's mean size, so a lack of growth, or etching, may be false even where they agree. This model missed our pass mark against published processes (70% of each outcome right, and temperatures within 50 K, better than guessing their median and 75% in order). So did an earlier version, whose cases guided its changes. It ran at its own doses, on flat faces, and is fitted to no case, but wasn't built blind to any. Growth counted, self-limited or not, at any temperature that the paper tried, unless one foreign solid stayed favoured. The figures are rev-vdW-DF2's. Its new cases are too few for a pass. Of 6 processes that grew the metal, it grew it in 3, but all of those are just old cases with one more dose. In 6 that grew an oxide or a nitride, it grew no metal, but nothing else either. For 7 precursors, its temperatures of decomposition were a mean 219 K from the published ones (42% of the absolute temperature; +162 K with its sign), or 120 K (23%; +40 K) if their carbon can become graphite, against 85 K for guessing their median. Many of the published ones are only upper bounds, and one is disputed. On the old cases, which are no test of the changes, it grew the metal in 19 of the 24 that did (RPBE in 4, and rev-vdW-DF2 in 2 if every adsorbate crowds every other), and wrongly in 3 of the 11 that didn't. It was off by 78 K (16%; +58 K) in 18 lowest reported temperatures of growth, against 47 K for guessing, and by 267 K (50%; +255 K) in 8 of decomposition, or 126 K (24%; +37 K) with graphite, against 86 K. Temperatures outside 50 to 650 °C count as those ends, and without graphite 9 of the 15 precursors didn't decompose below 650 °C. Most of the processes that grew the metal burn the ligands of Ru, Rh or Ir, and none confirms the model's growth from a chloride, or of a silicide or an aluminide. The model also missed our pass mark on published processes for Co, Cu, Ni, Pt, W and four nitrides, with no silicide or aluminide among them. They were listed beforehand, but the model was then changed after runs on closely related cycles, and a few weren't calculated. In rev-vdW-DF2 it grew the metal in 13 of 15 that did (7 if every adsorbate crowds every other, and 4 in RPBE), though two of those were only a Cu precursor's own decomposition. The count stayed at 13 until more of nitrogen's steps were added, which made it 14, but that came after these results had been seen, so the gain is no test. It grew the metal in just 2 of 12 more that had been set aside as poorer tests. It grew a conducting nitride in 2 of 10 that did, and only from 450 °C. Of 28 that gave an oxide, another nitride or nothing, it wrongly grew the conductor in 11 (4 with that crowding), and nothing in 14. With O₂ or O₃ as the only co-reactant, all 12 processes of Co, Cu, Ni and W really gave oxides, but it gave the metal in 7. It was off by a mean 122 K (23% of the absolute temperature; +89 K with its sign) in 11 lowest reported temperatures of growth, most of all on the nitrides, against 79 K for guessing their median. In 11 temperatures of decomposition, many only bounds and none on Cu or Ni, it was off by 264 K (51%; +264 K), or 135 K (26%; +84 K) with graphite, against 66 K. Those figures count as 650 °C the 2 that didn't grow below that, and the 7 that didn't decompose (1 with graphite)."], "members": [{"member": "NiSi(010)", "note": "Perhaps lower in rev-vdW-DF2, r²SCAN+rVV10, optB88-vdW and RPBE. With shared crowding, 348 K. Any metal from the precursor by itself grows at this compound face's rates, though it would soon cover the face, so such growth may be false. As the precursor lands, a ligand already lets go of much of its hold on the metal, so its binding includes that, and its first barriers aren't those of the whole molecule. Whether a search finds such a form is partly chance, and can make similar precursors' binding differ by over 2 eV. The precursor's carbon has no sink in the model's main runs, so any that stays shuts the face, and limits the growth by assumption. A lack of deposition by the precursor alone, or a window's upper end, is therefore no sign that it's stable. In the other limit, if its carbon can also become graphite with no barrier, which may be too easy, the precursor alone first goes on depositing at 175 °C in rev-vdW-DF2. Only bare C atoms and chains become graphite, so any other fragments can jam the face, and delay that by over 100 K. Near or below the simulated amounts of Ni*, DFT's layers rebuild the face or react, so their saturation is unsure, and a real face may go on reacting.", "rev-vdW-DF2": 323.0, "r²SCAN+rVV10": 323.0, "optB88-vdW": 323.0, "RPBE": 323.0}, {"member": "NiSi(111)", "note": "Perhaps lower in rev-vdW-DF2, r²SCAN+rVV10 and optB88-vdW. With shared crowding, 473 K. The precursor's carbon has no sink in the model's main runs, so any that stays shuts the face, and limits the growth by assumption. A lack of deposition by the precursor alone, or a window's upper end, is therefore no sign that it's stable. In the other limit, if its carbon can also become graphite with no barrier, which may be too easy, the precursor alone still stops up to 650 °C in rev-vdW-DF2. Other residues, or fragments that don't reach bare C, can still shut the face, so that is no sign of stability either.", "rev-vdW-DF2": 323.0, "r²SCAN+rVV10": 323.0, "optB88-vdW": 323.0, "RPBE": 448.0}, {"member": "NiSi₂(111)", "note": "Perhaps lower in rev-vdW-DF2, r²SCAN+rVV10, optB88-vdW and RPBE. With shared crowding, 448 K. Any metal from the precursor by itself grows at this compound face's rates, though it would soon cover the face, so such growth may be false. The precursor's carbon has no sink in the model's main runs, so any that stays shuts the face, and limits the growth by assumption. A lack of deposition by the precursor alone, or a window's upper end, is therefore no sign that it's stable. In the other limit, if its carbon can also become graphite with no barrier, which may be too easy, the precursor alone first goes on depositing at 550 °C in rev-vdW-DF2. Only bare C atoms and chains become graphite, so any other fragments can jam the face, and delay that by over 100 K.", "rev-vdW-DF2": 323.0, "r²SCAN+rVV10": 323.0, "optB88-vdW": 323.0, "RPBE": 323.0}, {"member": "δ-Ni₂Si(100)", "note": "Perhaps lower in rev-vdW-DF2, r²SCAN+rVV10, optB88-vdW and RPBE. Any metal from the precursor by itself grows at this compound face's rates, though it would soon cover the face, so such growth may be false. As the precursor lands, a ligand already lets go of much of its hold on the metal, so its binding includes that, and its first barriers aren't those of the whole molecule. Whether a search finds such a form is partly chance, and can make similar precursors' binding differ by over 2 eV. The precursor's carbon has no sink in the model's main runs, so any that stays shuts the face, and limits the growth by assumption. A lack of deposition by the precursor alone, or a window's upper end, is therefore no sign that it's stable. In the other limit, if its carbon can also become graphite with no barrier, which may be too easy, the precursor alone first goes on depositing at 475 °C in rev-vdW-DF2. Only bare C atoms and chains become graphite, so any other fragments can jam the face, and delay that by over 100 K.", "rev-vdW-DF2": 323.0, "r²SCAN+rVV10": 323.0, "optB88-vdW": 323.0, "RPBE": 323.0}], "agreement": {"margin": 25.0, "all methods but RPBE": {"on_each_member's_sign": {"agree": 4, "disagree": 0}, "on_each_pair's_order": {"agree": 0, "disagree": 0, "too_close_to_tell": 6}}, "all methods": {"on_each_member's_sign": {"agree": 4, "disagree": 0}, "on_each_pair's_order": {"agree": 0, "disagree": 0, "too_close_to_tell": 6}}, "r²SCAN+rVV10 against rev-vdW-DF2": {"on_each_member's_sign": {"agree": 4, "disagree": 0}, "on_each_pair's_order": {"agree": 0, "disagree": 0, "too_close_to_tell": 6}, "mean_difference": 0.0, "mean_absolute_difference_as_percent_of_the_mean_size": 0.0, "mean_absolute_difference_in_changes_between_members_as_percent_of_their_mean_size": null}, "optB88-vdW against rev-vdW-DF2": {"on_each_member's_sign": {"agree": 4, "disagree": 0}, "on_each_pair's_order": {"agree": 0, "disagree": 0, "too_close_to_tell": 6}, "mean_difference": 0.0, "mean_absolute_difference_as_percent_of_the_mean_size": 0.0, "mean_absolute_difference_in_changes_between_members_as_percent_of_their_mean_size": null}, "RPBE against rev-vdW-DF2": {"on_each_member's_sign": {"agree": 4, "disagree": 0}, "on_each_pair's_order": {"agree": 0, "disagree": 0, "too_close_to_tell": 6}, "mean_difference": 31.2, "mean_absolute_difference_as_percent_of_the_mean_size": 9.7, "mean_absolute_difference_in_changes_between_members_as_percent_of_their_mean_size": null}}}, {"quantity": "the lowest temperature at which the precursor by itself goes on depositing if its carbon can also become graphite with no barrier, in K", "methods_and_checks": ["Our own mean-field simulations of thermal ALD on one face of the film, every 25 °C from 50 to 650 °C, with rate constants from plane-wave DFT: rev-vdW-DF2's structures and vibrations, and each functional's single points. Doses are 10 Pa of the precursor for 2 s and 100 Pa of each co-reactant for 10 s. optB88-vdW is close kin to rev-vdW-DF2, and RPBE has no dispersion, which can give a molecule a false barrier to landing. The model has only the film's own surface and buries free carbon only where a quantity says so, so it can miss the decomposition that ends a real window. It assumes that by-products never return, so that an uphill cycle can run, that a dose of Si or B limits itself, and that just one layer of a compound film can react in a cycle, and mixes freely. It also assumes that H and a co-reactant's own species don't crowd the precursor's, though in DFT's layers they do. Many windows rest on that, so a note gives rev-vdW-DF2's value with shared crowding where it differs. Each cycle has its own list of steps, whose choice can change a carbon-bearing precursor's growth hundreds of times, and decide whether there is any. A full layer can jam, since a step's products need their whole size in it, which can give a false lack of growth. Growth can be very sensitive to those sizes: making one residue 7% smaller cut one cycle's a hundredfold, and giving fragments that differ only in H their own sizes, in place of one, moved some onsets by over 200 K, in several functionals alike. Growth counts as the film's where it's near its composition, the precursor doesn't go on depositing with its residues, and no one foreign solid stays favoured, with over one atom a nm² of its foreign elements on the face, through all the doses (in unlimited growth, the precursor's) of the last cycle, or of most of the last ones where they swing. One usually is after some dose, so a real film may be impure. Growth doesn't count as self-limited where a longer dose of the precursor, or of a co-reactant with Al or Zn, was found to raise the deposit steeply, to several layers. All four functionals put every checked deposition from a halide, a carbonyl or RuO4 too far uphill, by about half of its enthalpy's mean size, so a lack of growth, or etching, may be false even where they agree. This model missed our pass mark against published processes (70% of each outcome right, and temperatures within 50 K, better than guessing their median and 75% in order). So did an earlier version, whose cases guided its changes. It ran at its own doses, on flat faces, and is fitted to no case, but wasn't built blind to any. Growth counted, self-limited or not, at any temperature that the paper tried, unless one foreign solid stayed favoured. The figures are rev-vdW-DF2's. Its new cases are too few for a pass. Of 6 processes that grew the metal, it grew it in 3, but all of those are just old cases with one more dose. In 6 that grew an oxide or a nitride, it grew no metal, but nothing else either. For 7 precursors, its temperatures of decomposition were a mean 219 K from the published ones (42% of the absolute temperature; +162 K with its sign), or 120 K (23%; +40 K) if their carbon can become graphite, against 85 K for guessing their median. Many of the published ones are only upper bounds, and one is disputed. On the old cases, which are no test of the changes, it grew the metal in 19 of the 24 that did (RPBE in 4, and rev-vdW-DF2 in 2 if every adsorbate crowds every other), and wrongly in 3 of the 11 that didn't. It was off by 78 K (16%; +58 K) in 18 lowest reported temperatures of growth, against 47 K for guessing, and by 267 K (50%; +255 K) in 8 of decomposition, or 126 K (24%; +37 K) with graphite, against 86 K. Temperatures outside 50 to 650 °C count as those ends, and without graphite 9 of the 15 precursors didn't decompose below 650 °C. Most of the processes that grew the metal burn the ligands of Ru, Rh or Ir, and none confirms the model's growth from a chloride, or of a silicide or an aluminide. The model also missed our pass mark on published processes for Co, Cu, Ni, Pt, W and four nitrides, with no silicide or aluminide among them. They were listed beforehand, but the model was then changed after runs on closely related cycles, and a few weren't calculated. In rev-vdW-DF2 it grew the metal in 13 of 15 that did (7 if every adsorbate crowds every other, and 4 in RPBE), though two of those were only a Cu precursor's own decomposition. The count stayed at 13 until more of nitrogen's steps were added, which made it 14, but that came after these results had been seen, so the gain is no test. It grew the metal in just 2 of 12 more that had been set aside as poorer tests. It grew a conducting nitride in 2 of 10 that did, and only from 450 °C. Of 28 that gave an oxide, another nitride or nothing, it wrongly grew the conductor in 11 (4 with that crowding), and nothing in 14. With O₂ or O₃ as the only co-reactant, all 12 processes of Co, Cu, Ni and W really gave oxides, but it gave the metal in 7. It was off by a mean 122 K (23% of the absolute temperature; +89 K with its sign) in 11 lowest reported temperatures of growth, most of all on the nitrides, against 79 K for guessing their median. In 11 temperatures of decomposition, many only bounds and none on Cu or Ni, it was off by 264 K (51%; +264 K), or 135 K (26%; +84 K) with graphite, against 66 K. Those figures count as 650 °C the 2 that didn't grow below that, and the 7 that didn't decompose (1 with graphite)."], "members": [{"member": "NiSi(010)", "note": "With shared crowding, 523 K. Any metal from the precursor by itself grows at this compound face's rates, though it would soon cover the face, so such growth may be false. As the precursor lands, a ligand already lets go of much of its hold on the metal, so its binding includes that, and its first barriers aren't those of the whole molecule. Whether a search finds such a form is partly chance, and can make similar precursors' binding differ by over 2 eV. The precursor's carbon has no sink in the model's main runs, so any that stays shuts the face, and limits the growth by assumption. A lack of deposition by the precursor alone, or a window's upper end, is therefore no sign that it's stable. In the other limit, if its carbon can also become graphite with no barrier, which may be too easy, the precursor alone first goes on depositing at 175 °C in rev-vdW-DF2. Only bare C atoms and chains become graphite, so any other fragments can jam the face, and delay that by over 100 K. Near or below the simulated amounts of Ni*, DFT's layers rebuild the face or react, so their saturation is unsure, and a real face may go on reacting.", "rev-vdW-DF2": 448.0, "r²SCAN+rVV10": 473.0, "optB88-vdW": 473.0, "RPBE": 498.0}, {"member": "NiSi(111)", "note": "No temperature can be given in rev-vdW-DF2, r²SCAN+rVV10 and optB88-vdW. With shared crowding, 923 K. The precursor's carbon has no sink in the model's main runs, so any that stays shuts the face, and limits the growth by assumption. A lack of deposition by the precursor alone, or a window's upper end, is therefore no sign that it's stable. In the other limit, if its carbon can also become graphite with no barrier, which may be too easy, the precursor alone still stops up to 650 °C in rev-vdW-DF2. Other residues, or fragments that don't reach bare C, can still shut the face, so that is no sign of stability either.", "RPBE": 923.0}, {"member": "NiSi₂(111)", "note": "No temperature can be given in RPBE. Any metal from the precursor by itself grows at this compound face's rates, though it would soon cover the face, so such growth may be false. The precursor's carbon has no sink in the model's main runs, so any that stays shuts the face, and limits the growth by assumption. A lack of deposition by the precursor alone, or a window's upper end, is therefore no sign that it's stable. In the other limit, if its carbon can also become graphite with no barrier, which may be too easy, the precursor alone first goes on depositing at 550 °C in rev-vdW-DF2. Only bare C atoms and chains become graphite, so any other fragments can jam the face, and delay that by over 100 K.", "rev-vdW-DF2": 823.0, "r²SCAN+rVV10": 873.0, "optB88-vdW": 848.0}, {"member": "δ-Ni₂Si(100)", "note": "With shared crowding, 673 K. Any metal from the precursor by itself grows at this compound face's rates, though it would soon cover the face, so such growth may be false. As the precursor lands, a ligand already lets go of much of its hold on the metal, so its binding includes that, and its first barriers aren't those of the whole molecule. Whether a search finds such a form is partly chance, and can make similar precursors' binding differ by over 2 eV. The precursor's carbon has no sink in the model's main runs, so any that stays shuts the face, and limits the growth by assumption. A lack of deposition by the precursor alone, or a window's upper end, is therefore no sign that it's stable. In the other limit, if its carbon can also become graphite with no barrier, which may be too easy, the precursor alone first goes on depositing at 475 °C in rev-vdW-DF2. Only bare C atoms and chains become graphite, so any other fragments can jam the face, and delay that by over 100 K.", "rev-vdW-DF2": 748.0, "r²SCAN+rVV10": 773.0, "optB88-vdW": 748.0, "RPBE": 748.0}], "agreement": {"margin": 25.0, "all methods but RPBE": {"on_each_member's_sign": {"agree": 3, "disagree": 0}, "on_each_pair's_order": {"agree": 3, "disagree": 0}}, "all methods": {"on_each_member's_sign": {"agree": 3, "disagree": 0}, "on_each_pair's_order": {"agree": 3, "disagree": 0}}, "r²SCAN+rVV10 against rev-vdW-DF2": {"on_each_member's_sign": {"agree": 3, "disagree": 0}, "on_each_pair's_order": {"agree": 3, "disagree": 0}, "mean_difference": 33.3, "mean_absolute_difference_as_percent_of_the_mean_size": 5.0, "mean_absolute_difference_in_changes_between_members_as_percent_of_their_mean_size": 6.7}, "optB88-vdW against rev-vdW-DF2": {"on_each_member's_sign": {"agree": 3, "disagree": 0}, "on_each_pair's_order": {"agree": 3, "disagree": 0}, "mean_difference": 16.7, "mean_absolute_difference_as_percent_of_the_mean_size": 2.5, "mean_absolute_difference_in_changes_between_members_as_percent_of_their_mean_size": 6.7}, "RPBE against rev-vdW-DF2": {"on_each_member's_sign": {"agree": 2, "disagree": 0}, "on_each_pair's_order": {"agree": 1, "disagree": 0}, "mean_difference": 25.0, "mean_absolute_difference_as_percent_of_the_mean_size": 4.2, "mean_absolute_difference_in_changes_between_members_as_percent_of_their_mean_size": 16.7}}}, {"quantity": "the width of the film's window of self-limited growth up to 400 °C, in K (25 for each temperature in it)", "methods_and_checks": ["Our own mean-field simulations of thermal ALD on one face of the film, every 25 °C from 50 to 650 °C, with rate constants from plane-wave DFT: rev-vdW-DF2's structures and vibrations, and each functional's single points. Doses are 10 Pa of the precursor for 2 s and 100 Pa of each co-reactant for 10 s. optB88-vdW is close kin to rev-vdW-DF2, and RPBE has no dispersion, which can give a molecule a false barrier to landing. The model has only the film's own surface and buries free carbon only where a quantity says so, so it can miss the decomposition that ends a real window. It assumes that by-products never return, so that an uphill cycle can run, that a dose of Si or B limits itself, and that just one layer of a compound film can react in a cycle, and mixes freely. It also assumes that H and a co-reactant's own species don't crowd the precursor's, though in DFT's layers they do. Many windows rest on that, so a note gives rev-vdW-DF2's value with shared crowding where it differs. Each cycle has its own list of steps, whose choice can change a carbon-bearing precursor's growth hundreds of times, and decide whether there is any. A full layer can jam, since a step's products need their whole size in it, which can give a false lack of growth. Growth can be very sensitive to those sizes: making one residue 7% smaller cut one cycle's a hundredfold, and giving fragments that differ only in H their own sizes, in place of one, moved some onsets by over 200 K, in several functionals alike. Growth counts as the film's where it's near its composition, the precursor doesn't go on depositing with its residues, and no one foreign solid stays favoured, with over one atom a nm² of its foreign elements on the face, through all the doses (in unlimited growth, the precursor's) of the last cycle, or of most of the last ones where they swing. One usually is after some dose, so a real film may be impure. Growth doesn't count as self-limited where a longer dose of the precursor, or of a co-reactant with Al or Zn, was found to raise the deposit steeply, to several layers. All four functionals put every checked deposition from a halide, a carbonyl or RuO4 too far uphill, by about half of its enthalpy's mean size, so a lack of growth, or etching, may be false even where they agree. This model missed our pass mark against published processes (70% of each outcome right, and temperatures within 50 K, better than guessing their median and 75% in order). So did an earlier version, whose cases guided its changes. It ran at its own doses, on flat faces, and is fitted to no case, but wasn't built blind to any. Growth counted, self-limited or not, at any temperature that the paper tried, unless one foreign solid stayed favoured. The figures are rev-vdW-DF2's. Its new cases are too few for a pass. Of 6 processes that grew the metal, it grew it in 3, but all of those are just old cases with one more dose. In 6 that grew an oxide or a nitride, it grew no metal, but nothing else either. For 7 precursors, its temperatures of decomposition were a mean 219 K from the published ones (42% of the absolute temperature; +162 K with its sign), or 120 K (23%; +40 K) if their carbon can become graphite, against 85 K for guessing their median. Many of the published ones are only upper bounds, and one is disputed. On the old cases, which are no test of the changes, it grew the metal in 19 of the 24 that did (RPBE in 4, and rev-vdW-DF2 in 2 if every adsorbate crowds every other), and wrongly in 3 of the 11 that didn't. It was off by 78 K (16%; +58 K) in 18 lowest reported temperatures of growth, against 47 K for guessing, and by 267 K (50%; +255 K) in 8 of decomposition, or 126 K (24%; +37 K) with graphite, against 86 K. Temperatures outside 50 to 650 °C count as those ends, and without graphite 9 of the 15 precursors didn't decompose below 650 °C. Most of the processes that grew the metal burn the ligands of Ru, Rh or Ir, and none confirms the model's growth from a chloride, or of a silicide or an aluminide. The model also missed our pass mark on published processes for Co, Cu, Ni, Pt, W and four nitrides, with no silicide or aluminide among them. They were listed beforehand, but the model was then changed after runs on closely related cycles, and a few weren't calculated. In rev-vdW-DF2 it grew the metal in 13 of 15 that did (7 if every adsorbate crowds every other, and 4 in RPBE), though two of those were only a Cu precursor's own decomposition. The count stayed at 13 until more of nitrogen's steps were added, which made it 14, but that came after these results had been seen, so the gain is no test. It grew the metal in just 2 of 12 more that had been set aside as poorer tests. It grew a conducting nitride in 2 of 10 that did, and only from 450 °C. Of 28 that gave an oxide, another nitride or nothing, it wrongly grew the conductor in 11 (4 with that crowding), and nothing in 14. With O₂ or O₃ as the only co-reactant, all 12 processes of Co, Cu, Ni and W really gave oxides, but it gave the metal in 7. It was off by a mean 122 K (23% of the absolute temperature; +89 K with its sign) in 11 lowest reported temperatures of growth, most of all on the nitrides, against 79 K for guessing their median. In 11 temperatures of decomposition, many only bounds and none on Cu or Ni, it was off by 264 K (51%; +264 K), or 135 K (26%; +84 K) with graphite, against 66 K. Those figures count as 650 °C the 2 that didn't grow below that, and the 7 that didn't decompose (1 with graphite)."], "members": [{"member": "NiSi(010)", "note": "At 50 °C in optB88-vdW; 50 °C in RPBE the deposit's ratio of Si to Ni is over an eighth off 1, so some or all of it is another silicide or the metal, though it counts as NiSi. Any metal from the precursor by itself grows at this compound face's rates, though it would soon cover the face, so such growth may be false. As the precursor lands, a ligand already lets go of much of its hold on the metal, so its binding includes that, and its first barriers aren't those of the whole molecule. Whether a search finds such a form is partly chance, and can make similar precursors' binding differ by over 2 eV. The precursor's carbon has no sink in the model's main runs, so any that stays shuts the face, and limits the growth by assumption. A lack of deposition by the precursor alone, or a window's upper end, is therefore no sign that it's stable. In the other limit, if its carbon can also become graphite with no barrier, which may be too easy, the precursor alone first goes on depositing at 175 °C in rev-vdW-DF2. Only bare C atoms and chains become graphite, so any other fragments can jam the face, and delay that by over 100 K. Growth counts as self-limited at 450 to 475 °C in RPBE, though it's unlimited at a lower temperature. Only thresholds tell the two apart, so it may still rise in step with the dose. At 75 °C in rev-vdW-DF2; 125 °C in r²SCAN+rVV10; 75 °C in optB88-vdW the cycles don't settle, but swing, and their mean is given. Such swings need the model's uniform layer, and may not be real. Near or below the simulated amounts of Ni*, DFT's layers rebuild the face or react, so their saturation is unsure, and a real face may go on reacting.", "rev-vdW-DF2": 0.0, "r²SCAN+rVV10": 0.0, "optB88-vdW": 25.0, "RPBE": 25.0}, {"member": "NiSi(111)", "note": "The precursor's carbon has no sink in the model's main runs, so any that stays shuts the face, and limits the growth by assumption. A lack of deposition by the precursor alone, or a window's upper end, is therefore no sign that it's stable. In the other limit, if its carbon can also become graphite with no barrier, which may be too easy, the precursor alone still stops up to 650 °C in rev-vdW-DF2. Other residues, or fragments that don't reach bare C, can still shut the face, so that is no sign of stability either.", "rev-vdW-DF2": 0.0, "r²SCAN+rVV10": 0.0, "optB88-vdW": 0.0, "RPBE": 0.0}, {"member": "NiSi₂(111)", "note": "With shared crowding, 25 K. At 275 °C rev-vdW-DF2 favours solid C after Ni(CH2CHCH2)Cp, by 1.10 eV an atom. The model keeps such atoms on top, for another dose to remove, so a real film may be less pure, or that solid. Any metal from the precursor by itself grows at this compound face's rates, though it would soon cover the face, so such growth may be false. The precursor's carbon has no sink in the model's main runs, so any that stays shuts the face, and limits the growth by assumption. A lack of deposition by the precursor alone, or a window's upper end, is therefore no sign that it's stable. In the other limit, if its carbon can also become graphite with no barrier, which may be too easy, the precursor alone first goes on depositing at 550 °C in rev-vdW-DF2. Only bare C atoms and chains become graphite, so any other fragments can jam the face, and delay that by over 100 K. In rev-vdW-DF2 at 75 to 125 °C a dose converts or removes nearly all of the main solid in the one layer within reach, so with a deeper reach it might go on.", "rev-vdW-DF2": 275.0, "r²SCAN+rVV10": 225.0, "optB88-vdW": 225.0, "RPBE": 0.0}, {"member": "δ-Ni₂Si(100)", "note": "Any metal from the precursor by itself grows at this compound face's rates, though it would soon cover the face, so such growth may be false. As the precursor lands, a ligand already lets go of much of its hold on the metal, so its binding includes that, and its first barriers aren't those of the whole molecule. Whether a search finds such a form is partly chance, and can make similar precursors' binding differ by over 2 eV. The precursor's carbon has no sink in the model's main runs, so any that stays shuts the face, and limits the growth by assumption. A lack of deposition by the precursor alone, or a window's upper end, is therefore no sign that it's stable. In the other limit, if its carbon can also become graphite with no barrier, which may be too easy, the precursor alone first goes on depositing at 475 °C in rev-vdW-DF2. Only bare C atoms and chains become graphite, so any other fragments can jam the face, and delay that by over 100 K. Near or below the simulated amounts of Si*, DFT's layers rebuild the face or react, so their saturation is unsure, and a real face may go on reacting.", "rev-vdW-DF2": 0.0, "r²SCAN+rVV10": 0.0, "optB88-vdW": 0.0, "RPBE": 0.0}], "agreement": {"margin": 25.0, "all methods but RPBE": {"on_each_member's_sign": {"agree": 1, "disagree": 0, "too_close_to_tell": 3}, "on_each_pair's_order": {"agree": 3, "disagree": 0, "too_close_to_tell": 3}}, "all methods": {"on_each_member's_sign": {"agree": 0, "disagree": 0, "too_close_to_tell": 4}, "on_each_pair's_order": {"agree": 0, "disagree": 0, "too_close_to_tell": 6}}, "r²SCAN+rVV10 against rev-vdW-DF2": {"on_each_member's_sign": {"agree": 1, "disagree": 0, "too_close_to_tell": 3}, "on_each_pair's_order": {"agree": 3, "disagree": 0, "too_close_to_tell": 3}, "mean_difference": -12.5, "mean_absolute_difference_as_percent_of_the_mean_size": 18.2, "mean_absolute_difference_in_changes_between_members_as_percent_of_their_mean_size": 18.2}, "optB88-vdW against rev-vdW-DF2": {"on_each_member's_sign": {"agree": 1, "disagree": 0, "too_close_to_tell": 3}, "on_each_pair's_order": {"agree": 3, "disagree": 0, "too_close_to_tell": 3}, "mean_difference": -6.25, "mean_absolute_difference_as_percent_of_the_mean_size": 27.3, "mean_absolute_difference_in_changes_between_members_as_percent_of_their_mean_size": 27.3}, "RPBE against rev-vdW-DF2": {"on_each_member's_sign": {"agree": 0, "disagree": 0, "too_close_to_tell": 4}, "on_each_pair's_order": {"agree": 0, "disagree": 0, "too_close_to_tell": 6}, "mean_difference": -62.5, "mean_absolute_difference_as_percent_of_the_mean_size": 109.1, "mean_absolute_difference_in_changes_between_members_as_percent_of_their_mean_size": 109.1}}}]}